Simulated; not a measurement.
{"formula": "Ba5Ru2O10", "space_group": "C222_1", "property": "magnetic ordering temperature, exchange couplings and magnons", "method": {"name": "r²SCAN linear response, with a classical Monte Carlo", "program": "The DFT code and UppASD 6.0.2"}, "notes": ["These values belong to the calculated collinear order, which may well not be the real one, and another order would have others.", "The spins are turned slightly, with all the electrons free to relax, and the energy is mapped on E = −Σ J e·e over pairs of unit vectors, so a positive J favours parallel spins.", "The model leaves out anisotropy, which can hold a collinear order against a small gain.", "The Curie–Weiss temperature is much rougher than an ordering temperature, and can have the wrong sign where couplings compete.", "A coupling's neighbours are the number of such pairs that an atom of its first site has, on average.", "With the same couplings, quantum spins S would have mean-field and Curie–Weiss temperatures (S + 1)/S times as large as these classical ones.", "An element's sites are numbered as they come in the structure.", "The remaining notes are on the crystal's structure and ground state.", "r²SCAN can choose the wrong magnetic order, or give one to a crystal that really has none."], "caution": "Some of these results are doubtful; see the notes after them.", "structure": {"cell": {"a": 5.976, "b": 10.368, "c": 17.887}, "sites": [["Ba", "4b", 0, 0.1651, 0.25], ["Ba", "8c", 0.0038, 0.4985, 0.1346], ["Ba", "8c", 0.0288, 0.1625, 0.4851], ["Ru", "8c", 0.0028, 0.168, 0.8262], ["O", "4a", 0.6194, 0, 0], ["O", "4b", 0, 0.6843, 0.25], ["O", "8c", 0.0171, 0.0131, 0.8817], ["O", "8c", 0.2216, 0.095, 0.748], ["O", "8c", 0.2242, 0.2465, 0.6156], ["O", "8c", 0.2386, 0.2429, 0.8817]], "relaxed_in": "r²SCAN", "starting_structure": "a guess, made by putting other elements into another crystal's structure, and relaxing or resizing it with learned potentials"}, "values": {"neel_temperature_K": null, "mean_field_temperature_K": null, "curie_weiss_temperature_K": -186, "model_keeps_the_order": false, "magnon_bandwidth_meV": null, "mean_spins_with_what_they_induce_μB": {"Ru": 2.87}, "chief_couplings": [{"pair": "Ru–Ru", "distance_Å": 2.73, "neighbours": 1, "spins": "opposed", "J_meV": -37.2}, {"pair": "Ru–Ru", "distance_Å": 5.98, "neighbours": 6, "spins": "67% opposed", "J_meV": -1.7}, {"pair": "Ru–Ru", "distance_Å": 7.11, "neighbours": 2, "spins": "half opposed", "J_meV": -0.44}]}, "ground_state": {"method": "r²SCAN", "program": "dft", "energy_above_hull_meV_per_atom": 0, "magnetic_order": "antiferromagnetic"}, "notes_on_the_results": {"notes": ["In this calculation it is an insulator. The moments on O5 (0.24 μB), O6 (0.22 μB) and O3 (0.24 μB) count as induced, and not as spins. Induced moments are by Hirshfeld's partitioning.", "All of one atom's couplings add up to: Ru +40.7 meV. In such a sum each counts as positive where it favours this order. The model fades them out between 7 and 14 Å, and each sum is of the faded ones, though the chief couplings are given whole. In the model, parallel spins lie 44 meV per spin above this order, with the structure held.", "Cooled in UppASD, the model ends in a spiral or canted state, 1.1 meV per spin below this order. That gain is 5.2% of the cooled state's energy. In that state the Ru–Ru pairs at 5.98 Å that are parallel in this order have a mean cosine of −0.50, and the Ru–Ru pairs at 5.98 Å that are opposed in this order have a mean cosine of −0.50.", "In a classical Monte Carlo (UppASD) the cooled state orders at 20 K, against 166 K in mean field. Since that state isn't the collinear order that was calculated, neither of its temperatures is given as a value. Couplings from small turns may not hold so far from the calculated order, so they suggest only that turning some spins would lower it.", "The response is on a k-mesh of 20 points, with a smearing of 0.05 eV.", "The remaining notes are on the crystal's structure and ground state.", "The crystal's relaxation began in space group Cmc2_1 with 34 atoms in the primitive cell, and didn't keep that symmetry.", "Without a U, the gap in r²SCAN of a compound with moments on an open d shell can be several times too narrow.", "The ground state leaves out spin–orbit coupling, which is strong on Ru, and can change or remove the moments, and with them the order and any gap."]}, "run_times": {"this_property": ["r²SCAN single point (68 atoms, 16 k-points, spin-polarised, light settings): 38 s on 16 vCPUs (AMD EPYC).", "r²SCAN single point with exchange couplings (68 atoms, 20 k-points, spin-polarised): 13 min on 60 vCPUs (Intel Xeon).", "UppASD, classical Heisenberg Monte Carlo temperature scan with the model's ground state (8 spins and 340 couplings per cell, supercells of some thousands of spins): 4.2 min on 2 vCPUs (AMD EPYC).", "Together these used 13 vCPU-hours."]}}